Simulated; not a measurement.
{"film": "amorphous In–Ga oxide (In:Ga = 2:1)", "defect": "an added N₂ molecule", "series": "N₂ molecules in amorphous In–Ga oxide (In:Ga = 2:1), from site to site", "method": "Plane-wave PAW DFT in our DFT code, at the one k-point (¼, ¼, ¼) and at the film's own fixed lattice. r²SCAN found the structures, with the middle of a smooth cutoff at 330 eV in the searches and then at 540 eV. HSE06, DD-PBE0 and HISS are single points at those structures, at 510 eV. DD-PBE0 has 1/ε∞ = 0.259 of exact exchange, by the film's calculated ε∞, and HISS is a double range-separated hybrid. An even number of electrons was relaxed without spin, and then tested for a lower magnetic state in r²SCAN, but not in the hybrids. \"HSE06, relaxed\" is no single point, but has each structure converged again in HSE06. At each charge DFT relaxed starting structures about the site. Where a first round of those gave a form of the wanted sort, with an even number of electrons, a learned potential proposed more. The lowest form of that sort was taken, which needn't be the lowest in the cell. Where hops were searched, it then settled, step by step, into any lower minimum that it reaches with its charge kept, either over less than 0.2 eV or, if that minimum is no hop away, by a way no higher than its lowest hop. The film wasn't annealed about it. Only whole, neutral N₂ was searched. The first starts lay within about 3.5 Å of the chosen O, and were followed wherever they relaxed to. No dispersion correction was added, which would lower a molecule's energy in the film. Its turning and rattling are treated as harmonic vibrations, which is crude in a wide void. A formation energy counts from the free molecule at rest. The edges are from a 2×2×2 mesh through Γ. Electrons that spread over more than a quarter of the atoms are the band's, and give no value. Atoms' charges and spins, lengths and harmonic wavenumbers are r²SCAN's, the last with all but the defect's own atoms held. A free energy adds the ideal gases, those atoms' modes and an O₂'s spin states, less the chosen O's three modes for each O of the film that those atoms include or replace, and no other change in the film's vibrations or edges. To see whether the glass itself had relaxed, each of r²SCAN's forms was undone and relaxed, which can miss a gain. A form one hop away wasn't, and may include one. It's the end of a hop that was recorded, and others may end lower. In, Ga and Zn count as bonded to O, F or N within 2.65, 2.35 and 2.5 Å, and to Cl within 0.35 more. Two anions are bonded within 2.1 Å, or 2.3 with Cl. A metal's count of O leaves out an added O₂. Its bond to O is broken or made if it passes that length by 0.15 Å on both sides. Coordinates are in Å from the middle of the defect's anions, or from the O that has most of a lone hole, as are a form's distances to the chosen site and to other forms. The film's change leaves out any atom that is added or taken out, with its bonds.", "film's_making": "The film is modelled by 8 cubic, periodic and stoichiometric cells of 180 atoms, with no surface and no hydrogen of their own. A learned potential cooled each from a melt, at 10 K/ps from 1,900 to 700 K, at no pressure. r²SCAN relaxed the cells to zero pressure, though a cube keeps a shear stress of about 1 GPa, and aged them: it put a vacancy (neutral, and +2) or a proton at each O, or a hydride beside each metal atom, relaxed, undid that and relaxed again, and kept any form that was over 0.04 eV lower with no O–O or metal–metal bond. A wider search can still find lower ones. A sputtered or ALD film isn't made so, and its structure may differ.", "known_errors": "At 30 sites of ten such defects in three compositions, r²SCAN's search was repeated with up to twice the starts and other random shakes. Of their 55 forms, 51 kept their energy within 0.05 eV. The other four differed by 0.3 to 0.5 eV (20 to 35% of r²SCAN's mean gap), two each way, so a search can miss a lower form. In cells four times as large, relaxed again in r²SCAN at the lower cutoff and with no new search, 55 formation energies moved by 0.13 eV, and 39 levels by 0.12 (root mean squares; both about 9% of that gap). Those of charged added O, of two holes and of two trapped electrons moved by up to 0.5. At the same structures, 16 r²SCAN levels differed in VASP by 0.04 eV, and 47 formation energies by 0.08 (root mean squares; 3 and 6% of that gap).", "lab_check": "No energy or level of this defect in an amorphous film was compared with a measurement, so those and their trends with composition are unchecked.", "cell": {"atoms": "In48 Ga24 O108", "side_Å": 13.21, "film's_density_g/cm³": 6.44}, "site": "cell 7, site 140, an O that was chosen beside its cell's widest void", "cell's_gap_eV": {"r²SCAN": 1.38, "HSE06": 2.38, "DD-PBE0": 3.15, "HISS": 3.3, "HSE06, relaxed": 2.45}, "charges": [{"charge": "0", "starting_structures": "27", "it_is": "an N₂ molecule", "bonds": ["N–N at 1.095 Å"], "its_anions": [{"atom": "N", "its_metals_(and_how_many_O_each_has)": "none", "Bader_charge_e": -0.06}, {"atom": "N", "its_metals_(and_how_many_O_each_has)": "none", "Bader_charge_e": -0.04}], "from_the_chosen_site_Å": 2.38, "film's_change": {"furthest_move": "O by 0.67 Å", "move_over_0.5_Å": "1 O", "bonds_broken": "1 In–O", "bonds_made": "1 Ga–O"}, "atoms_within_3.5_Å_xyz": "N -0.08 0.54 0.03; N 0.08 -0.54 -0.03; O 1.78 -1.06 1.59; O -2.41 -0.52 -1.17; O 2.04 1.95 0.22; Ga -1.29 -0.11 -2.55; O 0.13 -1.24 -2.60; O -1.71 -1.78 1.65; O -2.43 1.34 1.12; O -0.59 1.66 -2.50; In 0.96 2.56 -1.44; O 0.01 0.57 3.07; In 0.30 -2.53 1.85; In -2.09 0.00 2.71; Ga -3.36 0.85 -0.41", "its_own_atoms'_wavenumbers_cm⁻¹": [2374, 320, 292, 226, 200, 119], "formation_energy_eV": {"r²SCAN": 1.02, "HSE06": 1.36, "DD-PBE0": 1.33, "HISS": 1.18, "HSE06, relaxed": 1.37}, "to_add_for_a_free_energy_eV": {"against": "1 bar of N₂", "100 °C": 0.63}}], "notes": ["At charge 0, this is the form into which it settled while its hops were searched, 0.03 eV under the first search's lowest in r²SCAN."], "note_on_the_runs": "A run of rough relaxations has up to four, with the time of all and the steps of the longest.", "run_times": ["rough r²SCAN relaxations of a search, in our DFT code, 9 runs (180 to 182 atoms): 81 to 1,989 s each on 4 vCPUs (AMD EPYC, Intel Xeon).", "relaxations with a learned potential, and not DFT (182 atoms): 8 s on one shared H100.", "r²SCAN relaxation and single point, in our DFT code, 3 runs (180 to 182 atoms): 286 to 556 s each on 8 vCPUs (AMD EPYC, Intel Xeon).", "single points in HSE06, DD-PBE0, HISS, with the search for lower states, in our DFT code, 2 runs (182 atoms): 46 to 64 s each on one H100.", "HSE06 relaxation and single point, in our DFT code, 2 runs (182 atoms): 22 to 26 s each on one H100.", "r²SCAN force constants by finite differences, in our DFT code, 3 runs (180 to 182 atoms): 296 to 1,011 s each on 8 vCPUs (AMD EPYC, Intel Xeon).", "the molecule N₂ in each method, with its modes, in our DFT code (2 atoms): 376 s on 8 vCPUs (Intel Xeon).", "rough r²SCAN relaxations of a search, in our DFT code (180 atoms): 7 s on one H200.", "r²SCAN relaxation and single point, in our DFT code (180 atoms): 15 s on one H200.", "single points in HSE06, DD-PBE0, HISS, with the search for lower states, in our DFT code (180 atoms): 40 s on one H200.", "HSE06 relaxation and single point, in our DFT code (180 atoms): 25 s on one H200.", "single points in r²SCAN, HSE06, DD-PBE0, HISS, with the search for lower states, in our DFT code (180 atoms): 129 s on one H200.", "single points in HSE06, with the search for lower states, in our DFT code (180 atoms): 40 s on one H200."]}